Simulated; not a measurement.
{"series": "Reactions with SiCl2 in the gas: insertion, at a precursor's H", "what_changes": "the precursor, which may be a fragment of one or the product of its earlier exchanges, and may never have been made", "about": "These values are gathered from the members' own records, and the series may have further members that aren't given here. A pair of members is compared in the methods that have both. The methods disagree on it if two put it in opposite orders, each by more than any stated margin, and it's otherwise too close to tell if one is within that margin. Signs are counted likewise. A percentage is null where the mean size is within the margin. Agreement between methods doesn't show that they're right.", "quantities": [{"quantity": "the reaction's enthalpy at 298 K, in kJ/mol", "methods_and_checks": ["Single points in def2-TZVPD in PySCF, on ωB97X-D3(BJ) structures (or in a few cases ωB97X-V's) that the learned potential OrbMol-v2 proposed, with harmonic thermal terms. Each is one reaction of free molecules in the gas, which was listed by rule, and the pair may react faster in another way. Against measurements on small molecules, ωB97M-V missed three of our five marks. Its reaction enthalpies are off by 7 kJ/mol on average (8%) in 27 cases with no transition metal, which passed, and by 20 (24%) in 14 with one, which missed. Its 16 rates of abstraction are off threefold on average, which passed. Its 12 other rates are off twentyfold, and their changes between like cases by 106%, which missed. The worst are its only two of transition metals: Ti(NMe2)4 with NH3 is ten million times too slow, for no known reason, and Fe(CO)4 with H2, which changes spin, 20,000 times too fast. Its 20 activation energies are off by 7 kJ/mol (42%), which missed. In that order CCSD(T), which lacks that Ti case, is off by 6%, 16%, elevenfold, eightfold and 21%. Four more cases have no calculated rate. Nearly all the rates are of silanes and germanes, and none is of Mo, W, Ru, Rh or Ir, nor of an exchange between centres, a silylation, an addition to an oxo or a transfer of O."], "members": [{"member": "AlH(CH3)2 + SiCl2 → Al(SiHCl2)(CH3)2", "note": "Its own record has doubts.", "ωB97M-V": -130.3, "PW6B95-D3(BJ)": -142.8, "PBE0-D3(BJ)": -160.1, "r²SCAN-D4": -157.4}, {"member": "GeH4 + SiCl2 → GeH3SiHCl2", "note": "Its own record has doubts.", "ωB97M-V": -139.4, "PW6B95-D3(BJ)": -146.8, "PBE0-D3(BJ)": -162.7, "r²SCAN-D4": -163.1}, {"member": "IrH(CO)4 + SiCl2 → Ir(SiHCl2)(CO)4", "ωB97M-V": -180.0, "PW6B95-D3(BJ)": -182.1, "PBE0-D3(BJ)": -195.9, "r²SCAN-D4": -194.8}, {"member": "MoH2Cp2 + SiCl2 → MoH(SiHCl2)Cp2 (Cp is cyclopentadienyl, C5H5)", "note": "Its own record has doubts.", "ωB97M-V": -211.0, "PW6B95-D3(BJ)": -220.2, "PBE0-D3(BJ)": -228.5, "r²SCAN-D4": -218.5}, {"member": "MoHCp(CO)3 + SiCl2 → Mo(SiHCl2)Cp(CO)3 (Cp is cyclopentadienyl, C5H5)", "note": "Its own record has doubts.", "ωB97M-V": -192.4, "PW6B95-D3(BJ)": -201.8, "PBE0-D3(BJ)": -212.1, "r²SCAN-D4": -208.7}, {"member": "NbH3Cp2 + SiCl2 → NbH2(SiHCl2)Cp2 (Cp is cyclopentadienyl, C5H5)", "note": "Its own record has doubts.", "ωB97M-V": -217.4, "PW6B95-D3(BJ)": -232.1, "PBE0-D3(BJ)": -240.6, "r²SCAN-D4": -230.1}, {"member": "RhH(CO)4 + SiCl2 → Rh(SiHCl2)(CO)4", "note": "Its own record has doubts.", "ωB97M-V": -185.7, "PW6B95-D3(BJ)": -189.7, "PBE0-D3(BJ)": -203.1, "r²SCAN-D4": -203.8}, {"member": "SiH(CH3)3 + SiCl2 → CH3Si(CH3)2SiHCl2", "note": "Its own record has doubts.", "ωB97M-V": -131.9, "PW6B95-D3(BJ)": -141.6, "PBE0-D3(BJ)": -160.3, "r²SCAN-D4": -157.3}, {"member": "SiH(N(CH3)2)3 + SiCl2 → CH3N(CH3)Si(N(CH3)2)(SiHCl2)N(CH3)CH3", "note": "Its own record has doubts.", "ωB97M-V": -133.7, "PW6B95-D3(BJ)": -146.3, "PBE0-D3(BJ)": -161.5, "r²SCAN-D4": -158.6}, {"member": "SiH2Cl2 + SiCl2 → SiHCl2SiHCl2", "note": "Its own record has doubts.", "ωB97M-V": -120.3, "PW6B95-D3(BJ)": -131.0, "PBE0-D3(BJ)": -148.7, "r²SCAN-D4": -147.2}, {"member": "SiH2I2 + SiCl2 → SiHCl2SiHI2", "note": "Its own record has doubts.", "ωB97M-V": -131.0, "PW6B95-D3(BJ)": -143.5, "PBE0-D3(BJ)": -160.4, "r²SCAN-D4": -157.7}, {"member": "SiH3N(CH3)2 + SiCl2 → CH3N(CH3)SiH2SiHCl2", "note": "Its own record has doubts.", "ωB97M-V": -128.2, "PW6B95-D3(BJ)": -139.0, "PBE0-D3(BJ)": -156.6, "r²SCAN-D4": -155.0}, {"member": "TaH3Cp2 + SiCl2 → TaH2(SiHCl2)Cp2 (Cp is cyclopentadienyl, C5H5)", "note": "Its own record has doubts.", "ωB97M-V": -213.9, "PW6B95-D3(BJ)": -228.1, "PBE0-D3(BJ)": -237.3, "r²SCAN-D4": -227.3}, {"member": "WH2Cp2 + SiCl2 → WH(SiHCl2)Cp2 (Cp is cyclopentadienyl, C5H5)", "note": "Its own record has doubts.", "ωB97M-V": -205.6, "PW6B95-D3(BJ)": -214.5, "PBE0-D3(BJ)": -223.4, "r²SCAN-D4": -214.3}], "agreement": {"margin": 4.0, "all methods": {"on_each_member's_sign": {"agree": 14, "disagree": 0}, "on_each_pair's_order": {"agree": 75, "disagree": 0, "too_close_to_tell": 16}}, "PW6B95-D3(BJ) against ωB97M-V": {"on_each_member's_sign": {"agree": 14, "disagree": 0}, "on_each_pair's_order": {"agree": 77, "disagree": 0, "too_close_to_tell": 14}, "mean_difference": -9.91, "mean_absolute_difference_as_percent_of_the_mean_size": 6.0, "mean_absolute_difference_in_changes_between_members_as_percent_of_their_mean_size": 9.4}, "PBE0-D3(BJ) against ωB97M-V": {"on_each_member's_sign": {"agree": 14, "disagree": 0}, "on_each_pair's_order": {"agree": 76, "disagree": 0, "too_close_to_tell": 15}, "mean_difference": -23.6, "mean_absolute_difference_as_percent_of_the_mean_size": 14.2, "mean_absolute_difference_in_changes_between_members_as_percent_of_their_mean_size": 13.7}, "r²SCAN-D4 against ωB97M-V": {"on_each_member's_sign": {"agree": 14, "disagree": 0}, "on_each_pair's_order": {"agree": 79, "disagree": 0, "too_close_to_tell": 12}, "mean_difference": -19.5, "mean_absolute_difference_as_percent_of_the_mean_size": 11.8, "mean_absolute_difference_in_changes_between_members_as_percent_of_their_mean_size": 19.2}}}, {"quantity": "the enthalpy of the fastest path's highest saddle over the free reactants at 298 K, in kJ/mol", "methods_and_checks": ["Single points in def2-TZVPD in PySCF, on ωB97X-D3(BJ) structures (or in a few cases ωB97X-V's) that the learned potential OrbMol-v2 proposed, with harmonic thermal terms. Each is one reaction of free molecules in the gas, which was listed by rule, and the pair may react faster in another way. Against measurements on small molecules, ωB97M-V missed three of our five marks. Its reaction enthalpies are off by 7 kJ/mol on average (8%) in 27 cases with no transition metal, which passed, and by 20 (24%) in 14 with one, which missed. Its 16 rates of abstraction are off threefold on average, which passed. Its 12 other rates are off twentyfold, and their changes between like cases by 106%, which missed. The worst are its only two of transition metals: Ti(NMe2)4 with NH3 is ten million times too slow, for no known reason, and Fe(CO)4 with H2, which changes spin, 20,000 times too fast. Its 20 activation energies are off by 7 kJ/mol (42%), which missed. In that order CCSD(T), which lacks that Ti case, is off by 6%, 16%, elevenfold, eightfold and 21%. Four more cases have no calculated rate. Nearly all the rates are of silanes and germanes, and none is of Mo, W, Ru, Rh or Ir, nor of an exchange between centres, a silylation, an addition to an oxo or a transfer of O."], "members": [{"member": "GeH4 + SiCl2 → GeH3SiHCl2", "note": "Its own record has doubts.", "ωB97M-V": 91.0, "PW6B95-D3(BJ)": 74.7, "PBE0-D3(BJ)": 61.8, "r²SCAN-D4": 61.4}, {"member": "MoH2Cp2 + SiCl2 → MoH(SiHCl2)Cp2 (Cp is cyclopentadienyl, C5H5)", "note": "Its own record has doubts.", "ωB97M-V": 19.5, "PW6B95-D3(BJ)": 5.2, "PBE0-D3(BJ)": -5.1, "r²SCAN-D4": -8.0}, {"member": "MoHCp(CO)3 + SiCl2 → Mo(SiHCl2)Cp(CO)3 (Cp is cyclopentadienyl, C5H5)", "note": "Its own record has doubts.", "ωB97M-V": 46.5, "PW6B95-D3(BJ)": 23.9, "PBE0-D3(BJ)": 20.7, "r²SCAN-D4": 18.9}, {"member": "NbH3Cp2 + SiCl2 → NbH2(SiHCl2)Cp2 (Cp is cyclopentadienyl, C5H5)", "note": "Its own record has doubts.", "ωB97M-V": -31.2, "PW6B95-D3(BJ)": -54.5, "PBE0-D3(BJ)": -57.1, "r²SCAN-D4": -54.9}, {"member": "RhH(CO)4 + SiCl2 → Rh(SiHCl2)(CO)4", "note": "Its own record has doubts.", "ωB97M-V": 68.4, "PW6B95-D3(BJ)": 47.9, "PBE0-D3(BJ)": 36.2, "r²SCAN-D4": 36.7}, {"member": "SiH(CH3)3 + SiCl2 → CH3Si(CH3)2SiHCl2", "note": "Its own record has doubts.", "ωB97M-V": 54.9, "PW6B95-D3(BJ)": 40.6, "PBE0-D3(BJ)": 25.6, "r²SCAN-D4": 25.4}, {"member": "SiH(N(CH3)2)3 + SiCl2 → CH3N(CH3)Si(N(CH3)2)(SiHCl2)N(CH3)CH3", "note": "Its own record has doubts.", "ωB97M-V": 36.0, "PW6B95-D3(BJ)": 18.6, "PBE0-D3(BJ)": 8.5, "r²SCAN-D4": 6.2}, {"member": "SiH2Cl2 + SiCl2 → SiHCl2SiHCl2", "note": "Its own record has doubts.", "ωB97M-V": 78.4, "PW6B95-D3(BJ)": 60.6, "PBE0-D3(BJ)": 45.6, "r²SCAN-D4": 43.1}, {"member": "SiH2I2 + SiCl2 → SiHCl2SiHI2", "note": "Its own record has doubts.", "ωB97M-V": 72.9, "PW6B95-D3(BJ)": 50.6, "PBE0-D3(BJ)": 36.4, "r²SCAN-D4": 35.6}, {"member": "SiH3N(CH3)2 + SiCl2 → CH3N(CH3)SiH2SiHCl2", "note": "Its own record has doubts.", "ωB97M-V": 38.0, "PW6B95-D3(BJ)": 20.4, "PBE0-D3(BJ)": 6.7, "r²SCAN-D4": 3.6}, {"member": "TaH3Cp2 + SiCl2 → TaH2(SiHCl2)Cp2 (Cp is cyclopentadienyl, C5H5)", "note": "Its own record has doubts.", "ωB97M-V": -47.4, "PW6B95-D3(BJ)": -65.6, "PBE0-D3(BJ)": -68.3, "r²SCAN-D4": -64.2}, {"member": "WH2Cp2 + SiCl2 → WH(SiHCl2)Cp2 (Cp is cyclopentadienyl, C5H5)", "note": "Its own record has doubts.", "ωB97M-V": 41.3, "PW6B95-D3(BJ)": 17.2, "PBE0-D3(BJ)": 11.0, "r²SCAN-D4": 13.6}], "agreement": {"margin": 4.0, "all methods": {"on_each_member's_sign": {"agree": 10, "disagree": 1, "too_close_to_tell": 1}, "on_each_pair's_order": {"agree": 61, "disagree": 0, "too_close_to_tell": 5}}, "PW6B95-D3(BJ) against ωB97M-V": {"on_each_member's_sign": {"agree": 12, "disagree": 0}, "on_each_pair's_order": {"agree": 61, "disagree": 0, "too_close_to_tell": 5}, "mean_difference": -19.1, "mean_absolute_difference_as_percent_of_the_mean_size": 36.6, "mean_absolute_difference_in_changes_between_members_as_percent_of_their_mean_size": 8.6}, "PBE0-D3(BJ) against ωB97M-V": {"on_each_member's_sign": {"agree": 11, "disagree": 1}, "on_each_pair's_order": {"agree": 62, "disagree": 0, "too_close_to_tell": 4}, "mean_difference": -28.9, "mean_absolute_difference_as_percent_of_the_mean_size": 55.4, "mean_absolute_difference_in_changes_between_members_as_percent_of_their_mean_size": 10.5}, "r²SCAN-D4 against ωB97M-V": {"on_each_member's_sign": {"agree": 10, "disagree": 1, "too_close_to_tell": 1}, "on_each_pair's_order": {"agree": 63, "disagree": 0, "too_close_to_tell": 3}, "mean_difference": -29.2, "mean_absolute_difference_as_percent_of_the_mean_size": 56.1, "mean_absolute_difference_in_changes_between_members_as_percent_of_their_mean_size": 13.1}}}]}